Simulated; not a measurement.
{"series": "Wet etching by HF with H₃O⁺, with 3 further water molecules: Ge–SiH₃, with H or OH on the centre", "what_changes": "the number of OH groups on the centre", "about": "These values are gathered from the members' own records, and the series may have further members that aren't given here. A pair of members is compared in the methods that have both. The methods disagree on it if two put it in opposite orders, each by more than any stated margin, and it's otherwise too close to tell if one is within that margin. Signs are counted likewise. A percentage is null where the mean size is within the margin. Agreement between methods doesn't show that they're right.", "quantities": [{"quantity": "the free-energy barrier at 25 °C, in kJ/mol, as the largest rise from the separate reactants, their complex or an intermediate", "methods_and_checks": ["Each cluster is a free molecule, whose name gives the bond that breaks after a dash, or as atoms 1 and 2 of its SMILES, and one step's rate isn't a film's etch rate. The functionals' values are def2-TZVPD single points by PySCF 2.15.1, in SMD water unless another continuum is named, on B3LYP-D4's structures, which a learned potential proposed, and with B3LYP-D4's vibrations. Any CCSD(T) is Psi4 1.11's DLPNO, with MP2's correction to the basis limit and ωB97M-V's solvation. The separate reactants are the cluster alone, and the etchant with its waters, each at 1 mol/L but for water, which is pure. Every method's barrier is along the path whose top is the lowest found by ωB97M-V, though it may start from a minimum beside that path, and every method's highest free energy is on that same path, which needn't be the lowest by the other methods. These calculations missed their check against measurements. ωB97M-V's barriers are 13 kJ/mol (17%) off on average for molecules in water, and order 49 of 53 clearly different pairs rightly, but its differences are about as far off as the measured ones are large. Against films' etch rates it's 27 kJ/mol (30%) off for Si, Ge and their compounds, and 44 (54%) too low for metals' oxides. It orders only 24 of 35 clear pairs of films rightly, and wrongly makes nitride faster than silica in dilute HF, and Ge slower than Si in H₂O₂.", "The etchant's parts start together, and the cost of bringing them together from a dilute bath is left out."], "members": [{"member": "GeH₃–SiH₃", "note": "Direct. Its zero leaves out the coming together of HF and H₃O⁺ from a dilute bath, whose free energy is +21 kJ/mol by ωB97M-V at 1 mol/L, from three waters round each.", "PBE0-D3(BJ)": 186.5, "r²SCAN-D4": 182.5, "LC-ωPBE-D3(BJ)": 199.2, "CCSD(T)": 206.1, "ωB97M-V in C-PCM": 208.7}, {"member": "GeH₂(OH)–SiH₃", "note": "Direct. Its zero leaves out the coming together of HF and H₃O⁺ from a dilute bath, whose free energy is +21 kJ/mol by ωB97M-V at 1 mol/L, from three waters round each.", "ωB97M-V": 170.1, "PBE0-D3(BJ)": 165.8, "r²SCAN-D4": 159.8, "LC-ωPBE-D3(BJ)": 181.1}, {"member": "GeH(OH)₂–SiH₃", "note": "Associative. Its zero leaves out the coming together of HF and H₃O⁺ from a dilute bath, whose free energy is +21 kJ/mol by ωB97M-V at 1 mol/L, from three waters round each.", "ωB97M-V": 177.7, "PBE0-D3(BJ)": 167.8, "r²SCAN-D4": 161.1, "LC-ωPBE-D3(BJ)": 184.9, "ωB97M-V in C-PCM": 196.6}, {"member": "Ge(OH)₃–SiH₃", "note": "Associative. Its zero leaves out the coming together of HF and H₃O⁺ from a dilute bath, whose free energy is +21 kJ/mol by ωB97M-V at 1 mol/L, from three waters round each.", "ωB97M-V": 195.3, "PBE0-D3(BJ)": 188.3, "r²SCAN-D4": 186.0, "LC-ωPBE-D3(BJ)": 207.2, "ωB97M-V in C-PCM": 211.8}]}, {"quantity": "the path's highest free energy above the separate reactants at 25 °C, in kJ/mol", "methods_and_checks": ["Each cluster is a free molecule, whose name gives the bond that breaks after a dash, or as atoms 1 and 2 of its SMILES, and one step's rate isn't a film's etch rate. The functionals' values are def2-TZVPD single points by PySCF 2.15.1, in SMD water unless another continuum is named, on B3LYP-D4's structures, which a learned potential proposed, and with B3LYP-D4's vibrations. Any CCSD(T) is Psi4 1.11's DLPNO, with MP2's correction to the basis limit and ωB97M-V's solvation. The separate reactants are the cluster alone, and the etchant with its waters, each at 1 mol/L but for water, which is pure. Every method's barrier is along the path whose top is the lowest found by ωB97M-V, though it may start from a minimum beside that path, and every method's highest free energy is on that same path, which needn't be the lowest by the other methods. These calculations missed their check against measurements. ωB97M-V's barriers are 13 kJ/mol (17%) off on average for molecules in water, and order 49 of 53 clearly different pairs rightly, but its differences are about as far off as the measured ones are large. Against films' etch rates it's 27 kJ/mol (30%) off for Si, Ge and their compounds, and 44 (54%) too low for metals' oxides. It orders only 24 of 35 clear pairs of films rightly, and wrongly makes nitride faster than silica in dilute HF, and Ge slower than Si in H₂O₂.", "The etchant's parts start together, and the cost of bringing them together from a dilute bath is left out."], "members": [{"member": "GeH₃–SiH₃", "PBE0-D3(BJ)": 186.5, "r²SCAN-D4": 182.5, "LC-ωPBE-D3(BJ)": 199.2, "CCSD(T)": 206.1, "ωB97M-V in C-PCM": 208.7}, {"member": "GeH₂(OH)–SiH₃", "ωB97M-V": 170.1, "PBE0-D3(BJ)": 165.8, "r²SCAN-D4": 159.8, "LC-ωPBE-D3(BJ)": 181.1}, {"member": "GeH(OH)₂–SiH₃", "ωB97M-V": 175.1, "PBE0-D3(BJ)": 167.8, "r²SCAN-D4": 161.1, "LC-ωPBE-D3(BJ)": 184.9, "ωB97M-V in C-PCM": 188.1}, {"member": "Ge(OH)₃–SiH₃", "ωB97M-V": 193.7, "PBE0-D3(BJ)": 188.3, "r²SCAN-D4": 186.0, "LC-ωPBE-D3(BJ)": 207.2, "ωB97M-V in C-PCM": 206.2}]}]}